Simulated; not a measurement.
{"material": "amorphous Si₄₉Y₄₃Mg₈ oxide", "family": "silicate, aluminate and oxynitride glasses", "design": {"Al": 0, "Mg": 8, "Sr": 0, "La": 0, "Y": 43, "Sc": 0, "Ta": 0, "Ti": 0, "nitrogen": 0}, "nominal_atomic_percent": {"Si": 18.11, "Y": 15.9, "Mg": 2.96, "O": 63.03}, "method": "One small cell of this glass, which a learned potential quenched from the melt. r²SCAN in the DFT code relaxed the atoms without spin, in a cell whose volume the potential had set, and HSE06 was run on the result. A gap lies between a cell's highest filled and lowest empty levels at Γ, so tail and defect states count. The formation energy is from the elements' crystals and O₂ and N₂ molecules, with no correction. The quench is many orders of magnitude faster than any real melt's, and the glass has no hydrogen or pores, so a deposited film may be denser or lighter. This composition may crystallise or unmix when it is really melted.", "check_against_measurements": "None of these values has been checked against measurements.", "atoms_in_the_cell": {"Mg": 2, "O": 48, "Si": 14, "Y": 12}, "shows_crystalline_order": false, "formation_energy_ev_per_atom": -3.305, "r2scan_gap_ev": 4.824, "hse06_gap_ev": 5.897, "relaxation": {"converged": true, "steps": 5, "energy_change_ev": -0.074, "largest_force_left_ev_per_angstrom": 0.047}, "structure_from_the_learned_potential": {"cubic_cell_side_angstrom": 10.059, "positions_angstrom": {"Mg": [[8.616, 8.392, 9.315], [3.967, 7.328, 8.424]], "O": [[9.714, 8.233, 5.726], [0.163, 9.31, 10.001], [8.547, 2.675, 3.767], [9.683, 4.749, 5.882], [5.516, 3.657, 2.875], [2.194, 0.741, 9.362], [5.034, 5.988, 9.479], [7.325, 5.04, 7.52], [9.186, 6.357, 3.766], [5.834, 3.603, 10.025], [6.728, 0.671, 3.889], [5.649, 0.329, 9.867], [3.116, 1.095, 4.84], [1.53, 9.977, 3.136], [4.068, 8.369, 0.139], [10.056, 1.907, 9.427], [9.191, 6.841, 1.173], [1.834, 5.596, 4.378], [7.745, 1.815, 8.513], [8.846, 0.629, 5.451], [5.561, 9.25, 2.142], [1.695, 2.721, 3.36], [4.618, 1.846, 6.889], [0.89, 4.649, 8.267], [1.959, 6.905, 7.517], [3.88, 4.137, 8.147], [8.635, 3.906, 9.767], [3.762, 3.637, 5.225], [0.943, 4.938, 1.879], [7.145, 2.45, 5.997], [6.855, 7.994, 0.058], [6.708, 5.263, 4.73], [2.023, 2.652, 6.849], [4.626, 6.022, 3.112], [7.811, 8.385, 2.971], [4.533, 6.295, 6.359], [5.979, 8.285, 4.802], [1.404, 6.628, 9.93], [1.511, 7.546, 2.176], [9.301, 6.761, 8.345], [0.354, 0.116, 7.458], [3.335, 8.256, 5.003], [7.838, 1.675, 1.164], [3.318, 4.062, 0.592], [7.109, 5.812, 2.174], [4.907, 8.668, 7.206], [7.973, 9.132, 7.489], [3.496, 1.194, 2.117]], "Si": [[9.22, 9.547, 6.525], [6.465, 9.15, 3.498], [3.334, 2.207, 5.981], [0.79, 6.284, 8.47], [8.293, 6.9, 2.561], [7.803, 1.667, 4.73], [4.531, 4.47, 9.628], [4.655, 7.852, 5.789], [0.765, 6.419, 1.326], [2.419, 1.26, 3.369], [8.439, 2.295, 9.914], [0.642, 0.417, 9.019], [5.972, 5.174, 3.271], [5.57, 8.904, 0.492]], "Y": [[1.413, 7.9, 4.328], [2.367, 5.031, 6.354], [5.637, 4.13, 6.423], [2.124, 2.979, 9.093], [6.108, 0.502, 7.717], [10.042, 4.176, 3.776], [8.306, 6.428, 5.964], [7.234, 5.59, 9.741], [2.35, 9.37, 1.121], [3.123, 4.484, 2.877], [8.928, 3.502, 7.447], [5.721, 1.897, 1.578]]}}, "structure_relaxed_by_dft": {"cubic_cell_side_angstrom": 10.059, "positions_angstrom": {"Mg": [[8.615, 8.409, 9.337], [3.971, 7.33, 8.411]], "O": [[9.713, 8.219, 5.752], [0.17, 9.33, 9.999], [8.548, 2.654, 3.775], [9.697, 4.748, 5.871], [5.52, 3.661, 2.882], [2.201, 0.75, 9.364], [5.048, 5.988, 9.467], [7.351, 5.016, 7.503], [9.195, 6.343, 3.755], [5.861, 3.63, 10.028], [6.73, 0.642, 3.891], [5.663, 0.329, 9.876], [3.122, 1.095, 4.851], [1.53, 9.98, 3.146], [4.071, 8.369, 0.135], [10.054, 1.911, 9.421], [9.185, 6.851, 1.173], [1.834, 5.615, 4.368], [7.731, 1.822, 8.513], [8.852, 0.614, 5.455], [5.548, 9.241, 2.143], [1.704, 2.717, 3.38], [4.605, 1.872, 6.905], [0.871, 4.658, 8.261], [1.964, 6.896, 7.528], [3.877, 4.136, 8.161], [8.631, 3.906, 9.752], [3.756, 3.648, 5.217], [0.933, 4.936, 1.856], [7.116, 2.419, 5.981], [6.842, 7.986, 0.049], [6.701, 5.261, 4.729], [2.011, 2.672, 6.839], [4.64, 6.037, 3.122], [7.797, 8.359, 2.977], [4.532, 6.297, 6.364], [5.955, 8.274, 4.797], [1.4, 6.641, 9.933], [1.525, 7.547, 2.179], [9.305, 6.778, 8.352], [0.358, 0.117, 7.461], [3.314, 8.257, 5.022], [7.848, 1.685, 1.159], [3.348, 4.05, 0.599], [7.11, 5.794, 2.169], [4.907, 8.676, 7.193], [7.972, 9.155, 7.51], [3.491, 1.197, 2.119]], "Si": [[9.22, 9.538, 6.543], [6.454, 9.123, 3.497], [3.33, 2.22, 5.979], [0.791, 6.29, 8.477], [8.284, 6.88, 2.558], [7.807, 1.642, 4.726], [4.538, 4.474, 9.627], [4.637, 7.851, 5.793], [0.76, 6.426, 1.331], [2.424, 1.257, 3.38], [8.433, 2.3, 9.903], [0.657, 0.428, 9.015], [5.972, 5.176, 3.272], [5.565, 8.901, 0.492]], "Y": [[1.398, 7.905, 4.336], [2.353, 5.031, 6.348], [5.627, 4.129, 6.401], [2.121, 3.003, 9.099], [6.102, 0.512, 7.706], [10.054, 4.16, 3.756], [8.321, 6.405, 5.947], [7.24, 5.584, 9.719], [2.348, 9.377, 1.133], [3.132, 4.511, 2.895], [8.936, 3.47, 7.429], [5.732, 1.909, 1.58]]}}, "run_times": ["a learned potential's quench at 7 K/ps in LAMMPS, 4 melts to a run, 4 runs (400 to 403 atoms): 3,617 to 4,041 s each on 4 vCPUs (AMD EPYC).", "a learned potential's quench of 6 small cells in LAMMPS (78 atoms): 324 s on 4 vCPUs (AMD EPYC).", "r²SCAN relaxation, 6 runs (76 to 84 atoms): 18 to 52 s each on 16 vCPUs (Intel Xeon).", "r²SCAN single point, 6 runs (76 to 84 atoms): 6 to 13 s each on 16 vCPUs (AMD EPYC, Intel Xeon).", "HSE06 single point, 6 runs (76 to 84 atoms): 15 to 56 s each on 16 vCPUs (Intel Xeon)."]}